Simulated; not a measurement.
{"material": "I-4 Ni₃P(110) on I4₁/amd HfSiO₄(100)", "family": "metals on semiconductors and insulators", "design": {"substrate": "HfSiO4", "film": "Ni3P", "fit": 1}, "method": "One abrupt interface between two stoichiometric slabs in vacuum, at 0 K, with the film strained to the substrate. Indices are on the axes of each space group's standard setting. Each crystal was relaxed beforehand in r²SCAN+rVV10 in VASP. The learned potential PET-MAD ranked its faces and endings, and with D3 chose the arrangement, and but for magnetic metals and some other magnets set the film's thinning and inner displacements and each slab's far face, which DFT holds as they are. r²SCAN+rVV10 in our DFT code (PAW, 480 eV, dipole correction) relaxed up to 6 Å on each side of the interface, and the same atoms of each slab alone, for up to three pairs of endings. The values are those of the pair with the highest work of separation less the cost of its two cuts, which is the potential's less what the bare slabs gain in DFT. Band edges are those of the unstrained bulk crystals in HSE06, plus any spin–orbit shift from r²SCAN in VASP, lined up by the atoms' potentials in each slab's middle, and followed to the interface along any field there.", "check_against_measurements": {"summary": "The barriers were compared with published measurements on 249 pairs, whatever face was measured and with a pair's two barriers related by its measured gap, and were 0.45 eV off for electrons and 0.53 for holes (root mean square), with the largest misses on wide gaps. Their differences between two substrates under one metal beat predicting none, though for electrons only narrowly without the gaps of over 5 eV, but those between two metals on one substrate didn't: they were 0.44 eV off against 0.38, though 70% of those measured at 0.2 eV or more had the right sign. The works were compared with those of 62 pairs, mostly from liquid drops on ceramics or glass and then raised by 28% (the median by which the solid metals' calculated surface energies exceed their liquids' measured surface tensions), and were 0.76 J/m² too high on average, most of all on nitrides, SiC and diamond, and their differences were worse than predicting none (1.04 against 0.54 J/m²). The dipole is unchecked. Where two metals' barriers were calculated to differ by 0.65 eV or more, the measured difference was typically a third of that, so a ranking of metals is the calculation's, and may not hold in real contacts. The 25 electron barriers that were calculated at 0.6 eV or less, with 1.5 eV or more for holes, were 0.5 eV too low on average. About a fifth of the library was added after this comparison: most of its magnets, ordered alloys and semimetals, every crystal of over 24 atoms, and those with Pr, Nd or a noble gas. Eleven electron barriers with those metals, seven of them Cr's, were then 0.77 eV off, or 0.43 without Cr on BN, which was 2.2 eV too low. Three more were stopped unfinished.", "properties": {"electron barrier": {"bar": "missed, with an error in a change of substrate of 0.63 eV, against a bar of 0.40 and 1.31 for predicting no change", "least_change_taken_as_resolved": "0.65 eV"}, "hole barrier": {"bar": "missed, with an error in a change of substrate of 0.80 eV, against a bar of 0.40 and 1.71 for predicting no change", "least_change_taken_as_resolved": "0.8 eV"}}, "failed": {"a barrier's change between two metals on one substrate": "an error of 0.44 eV, against a bar of 0.40 and 0.38 for predicting no change", "work of separation": "an error in a change of 1.04 J/m², against a bar of 0.45 and 0.54 for predicting no change"}}, "known_limit": "Against measurements of liquid metals on crystals with a gap, this method's works of separation did worse than predicting no change. They are those of ideal, clean faces, and can be many times the measured ones, above all on diamond, SiC and nitrides.", "warnings": ["Nothing tests how far the two crystals would react in time, or whether this interface could be grown. Other faces, endings or oxygen contents can give very different values."], "substrate": {"formula": "HfSiO4", "space_group": "I4_1/amd", "lattice_lengths_A": [6.557, 6.557, 5.963], "face": "(100)", "cells_in_the_ending": 1, "outer_planes_before_relaxing": "O₂, Hf₂Si₂O₄ at 1.2 Å, O₂ at 2.4 Å", "on_the_relaxed_bare_face": "each element's outermost atom lies at a depth of 0.0 Å for O, 1.1 Å for Si and 1.2 Å for Hf", "hse06_gap_eV": 7.29, "r2scan_rvv10_gap_without_spin_orbit_coupling_eV": 6.06, "spin_orbit_coupling_included": true, "bare_ionisation_energy_eV": 9.16, "bare_electron_affinity_eV": 1.87}, "film": {"formula": "Ni3P", "space_group": "I-4", "lattice_lengths_A": [8.844, 8.844, 4.317], "face": "(110)", "cells_in_the_ending": 1, "outer_planes_before_relaxing": "Ni₂, NiP at 0.4 Å, P at 1.0 Å, Ni at 1.3 Å", "on_the_relaxed_bare_face": "each element's outermost atom lies at a depth of 0.0 Å for Ni and 0.1 Å for P", "note": "The lattice lengths are the unstrained crystal's, and the bare levels the strained film's.", "bare_work_function_eV": 4.86}, "fit": "3 cells of Ni₃P(110) on 2 of HfSiO₄(100), with [1-1-3] along [01-1], in 78.2 Å² and 240 atoms; the film is strained by +1.3% and −4.7% in the plane and +1.9% along its normal", "values": {"electron_barrier_eV": 2.9, "hole_barrier_eV": 4.39, "work_of_separation_J_per_m2": 0.87, "shortest_distance_across_A": 1.94, "interface_dipole_eV": 0.1}, "standard_errors": {}, "definitions": {"electron_barrier_eV": "The substrate's conduction edge less the Fermi level.", "hole_barrier_eV": "The Fermi level less the substrate's valence edge.", "work_of_separation_J_per_m2": "The energy to part the interface into two relaxed slabs, with the film still strained.", "shortest_distance_across_A": "The shortest distance between an atom of the substrate and one of the film.", "interface_dipole_eV": "How far joining raises the film's levels against the substrate's, from where a common vacuum level puts them."}, "search": ["the learned potential PET-MAD, with D3's dispersion, relaxed 32 placings, and has a work of separation of 0.92 J/m² for this one", "HfSiO₄ ends, before relaxing and in one cell of its face, in O₂, Hf₂Si₂O₄ at 1.2 Å, O₂ at 2.4 Å", "Ni₃P ends, before relaxing and in one cell of its face, in Ni₂, NiP at 0.4 Å, P at 1.0 Å, Ni at 1.3 Å"], "other_endings": [], "bonding": "shortest distance across 1.94 Å (Ni–O, the film's atom first); contacts within 1.17 times their covalent radii and 0.7 Å of both atoms' shortest: Ni–O 5.1 per nm² at 1.94–2.19 Å, Ni–Hf 3.8 per nm² at 3.03–3.32 Å, P–Hf 1.3 per nm² at 3.23 Å", "structure": {"cell_A": [[5.963, 6.557, 0.0], [-5.963, 6.557, 0.0], [0.0, 0.0, 44.8]], "symbols": "O O Hf Hf Si Si O O O O O O O O Hf Hf Si Si O O O O O O O O Hf Hf Si Si O O O O O O O O Hf Hf Si Si O O O O O O O O Hf Hf Si Si O O O O O O O O Hf Hf Si Si O O O O O O O O Hf Hf Si Si O O O O O O O O Hf Hf Si Si O O O O O O O O Hf Hf Si Si O O O O O O O O Hf Hf Si Si O O O O O O O O Hf Hf Si Si O O O O O O O O Hf Hf Si Si O O O O O O Ni Ni P Ni P Ni Ni Ni Ni Ni Ni P Ni P Ni Ni Ni Ni P Ni P Ni Ni Ni Ni Ni Ni P Ni P Ni Ni Ni Ni P Ni P Ni Ni Ni Ni Ni Ni P Ni P Ni Ni Ni Ni P Ni P Ni Ni Ni Ni Ni Ni P Ni P Ni Ni Ni Ni P Ni P Ni Ni Ni Ni Ni Ni P Ni P Ni Ni Ni Ni P Ni P Ni Ni Ni Ni Ni Ni P Ni P Ni Ni", "substrate_atoms": 144, "positions_from_the_learned_potential_A": [[-1.24, 9.83, 6.59], [-0.25, 6.56, 6.59], [-4.54, 6.56, 7.82], [-2.91, 9.83, 7.82], [-0.04, 3.28, 7.64], [-1.46, 6.55, 7.64], [1.11, 2.09, 7.64], [-2.6, 7.74, 7.64], [1.11, 4.46, 7.64], [3.36, 5.37, 7.64], [-0.48, 6.56, 8.99], [-1.02, 9.84, 8.99], [1.88, 6.56, 9.84], [2.59, 3.28, 9.84], [-1.47, 9.84, 11.04], [-0.02, 6.56, 11.04], [2.97, 6.56, 11.05], [1.5, 3.28, 11.05], [4.04, 5.34, 11.06], [0.43, 4.49, 11.06], [-1.92, 7.77, 11.06], [0.43, 2.06, 11.06], [2.57, 3.28, 12.27], [1.9, 6.56, 12.27], [-1.08, 9.84, 13.12], [5.55, 6.56, 13.12], [1.49, 6.56, 14.33], [-2.98, 9.84, 14.33], [0.0, 3.28, 14.33], [4.47, 6.56, 14.33], [1.08, 2.07, 14.33], [-2.57, 7.77, 14.33], [1.08, 4.49, 14.33], [3.4, 5.34, 14.33], [-0.41, 6.56, 15.55], [-1.08, 9.84, 15.55], [1.9, 6.56, 16.4], [2.57, 3.28, 16.4], [-1.49, 9.84, 17.61], [-0.0, 6.56, 17.61], [2.98, 6.56, 17.61], [1.49, 3.28, 17.61], [4.06, 5.34, 17.61], [0.41, 4.49, 17.61], [-1.9, 7.77, 17.61], [0.41, 2.07, 17.61], [2.57, 3.28, 18.82], [1.9, 6.56, 18.82], [-1.08, 9.84, 19.68], [5.55, 6.56, 19.68], [1.5, 6.56, 20.87], [2.97, 3.28, 20.87], [-0.01, 3.28, 20.89], [4.47, 6.56, 20.88], [1.07, 2.07, 20.91], [-2.55, 7.77, 20.9], [1.07, 4.49, 20.89], [3.4, 5.35, 20.9], [-0.41, 6.54, 22.11], [-1.09, 9.84, 22.1], [1.93, 6.57, 22.97], [2.55, 3.31, 22.97], [-1.51, 9.82, 24.12], [-5.94, 6.57, 24.12], [-3.0, 6.57, 24.19], [1.52, 3.26, 24.24], [4.07, 5.36, 24.26], [0.41, 4.47, 24.26], [-1.87, 7.75, 24.15], [0.38, 2.09, 24.19], [2.69, 3.13, 25.36], [-4.15, 6.69, 25.31], [-1.24, 3.28, 6.59], [5.71, 6.56, 6.59], [1.42, 6.56, 7.82], [-2.91, 3.28, 7.82], [-0.04, 9.83, 7.64], [4.51, 6.55, 7.64], [1.11, 8.65, 7.64], [3.36, 7.74, 7.64], [1.11, 11.02, 7.64], [-2.6, 5.37, 7.64], [5.49, 6.56, 8.99], [-1.02, 3.28, 8.99], [-4.08, 6.56, 9.84], [2.59, 9.84, 9.84], [-1.47, 3.28, 11.04], [5.94, 6.56, 11.04], [-2.99, 6.56, 11.05], [1.5, 9.83, 11.05], [-1.92, 5.34, 11.06], [0.43, 11.05, 11.06], [4.04, 7.77, 11.06], [0.43, 8.62, 11.06], [2.57, 9.84, 12.27], [-4.06, 6.56, 12.27], [-1.08, 3.28, 13.12], [-0.41, 6.56, 13.12], [-4.47, 6.56, 14.33], [2.98, 9.84, 14.33], [-0.0, 9.84, 14.33], [-1.49, 6.56, 14.33], [1.08, 8.62, 14.33], [3.4, 7.77, 14.33], [1.08, 11.05, 14.33], [-2.57, 5.34, 14.33], [5.55, 6.56, 15.55], [-1.08, 3.28, 15.55], [-4.06, 6.56, 16.4], [2.57, 9.84, 16.4], [-1.49, 3.28, 17.61], [-0.0, 13.11, 17.61], [-2.98, 6.56, 17.61], [1.49, 9.84, 17.61], [-1.9, 5.34, 17.61], [0.41, 11.05, 17.61], [4.06, 7.77, 17.61], [0.41, 8.62, 17.61], [2.57, 9.84, 18.82], [-4.06, 6.56, 18.82], [-1.08, 3.28, 19.68], [-0.41, 6.56, 19.68], [-4.46, 6.56, 20.86], [2.97, 9.84, 20.86], [-0.01, 9.83, 20.88], [-1.49, 6.55, 20.88], [1.06, 8.62, 20.9], [3.4, 7.77, 20.89], [1.06, 11.05, 20.9], [-2.56, 5.34, 20.88], [5.54, 6.57, 22.11], [-1.08, 3.29, 22.12], [-4.04, 6.52, 22.93], [2.56, 9.84, 22.95], [-1.52, 3.29, 24.14], [0.02, 6.55, 24.13], [2.97, 6.55, 24.23], [1.49, 9.86, 24.18], [-1.9, 5.36, 24.24], [0.38, 11.05, 24.18], [4.06, 7.77, 24.26], [0.4, 8.64, 24.18], [2.58, 9.92, 25.36], [1.82, 6.52, 25.37], [3.22, 4.55, 38.21], [0.94, 3.54, 38.06], [-3.31, 8.89, 38.05], [-1.2, 4.68, 37.82], [-0.75, 6.8, 37.42], [1.07, 5.62, 37.02], [3.52, 5.65, 36.07], [2.38, 3.49, 36.02], [0.06, 3.51, 35.61], [-1.08, 5.69, 35.5], [1.4, 5.6, 34.63], [-2.74, 9.04, 34.32], [3.59, 4.71, 33.71], [-0.2, 6.68, 33.71], [1.54, 3.49, 33.36], [-0.75, 4.49, 33.34], [-2.74, 8.87, 31.96], [0.93, 5.68, 31.99], [2.67, 4.49, 31.59], [-1.11, 6.93, 31.59], [-0.75, 4.69, 31.01], [1.06, 3.41, 30.68], [-2.43, 10.04, 29.76], [2.37, 5.7, 29.71], [0.07, 5.72, 29.26], [-1.05, 3.47, 29.26], [1.4, 3.38, 28.27], [3.2, 4.66, 27.95], [-2.36, 9.14, 27.15], [-0.19, 4.5, 27.34], [1.51, 5.75, 27.12], [-0.78, 6.72, 27.07], [-2.74, 6.73, 38.21], [-5.02, 5.72, 38.06], [-3.31, 4.52, 38.05], [4.76, 6.86, 37.82], [-0.75, 2.43, 37.42], [1.07, 1.25, 37.02], [-2.44, 7.83, 36.07], [-3.58, 5.68, 36.02], [0.06, 12.26, 35.61], [-1.08, 1.31, 35.5], [-4.56, 7.78, 34.63], [-2.74, 4.67, 34.32], [-2.38, 6.9, 33.71], [-0.2, 2.31, 33.71], [-4.42, 5.68, 33.36], [5.21, 6.67, 33.34], [-2.75, 4.49, 31.99], [0.94, 1.31, 31.99], [-3.28, 6.69, 31.6], [-1.11, 2.54, 31.62], [5.22, 6.86, 31.02], [-4.9, 5.6, 30.72], [-2.42, 5.68, 29.83], [-3.6, 7.88, 29.7], [0.08, 1.31, 29.27], [4.9, 5.63, 29.26], [-4.56, 5.57, 28.34], [-2.75, 6.82, 27.95], [-2.29, 4.69, 27.5], [5.74, 6.68, 27.37], [-4.42, 7.77, 27.01], [-0.77, 2.37, 27.09], [3.22, 8.92, 38.21], [0.94, 7.91, 38.06], [2.65, 6.7, 38.05], [-1.2, 9.05, 37.82], [-0.75, 11.18, 37.42], [1.07, 9.99, 37.02], [-2.44, 3.46, 36.07], [2.38, 7.87, 36.02], [0.06, 7.88, 35.61], [-1.08, 10.06, 35.5], [1.4, 9.97, 34.63], [3.23, 6.85, 34.32], [3.59, 9.08, 33.71], [-0.2, 11.05, 33.71], [1.54, 7.86, 33.36], [-0.75, 8.86, 33.34], [3.21, 6.65, 31.99], [0.93, 10.05, 31.99], [2.67, 8.86, 31.63], [-1.12, 11.25, 31.61], [-0.74, 9.06, 30.96], [1.05, 7.79, 30.71], [3.54, 7.85, 29.87], [2.4, 10.08, 29.74], [0.12, 10.06, 29.22], [-1.14, 7.92, 29.14], [1.37, 7.82, 28.35], [3.23, 8.99, 28.02], [3.64, 6.89, 27.53], [-0.2, 8.9, 27.29], [1.6, 10.03, 27.1], [-0.77, 11.11, 27.06]], "relaxed_positions_A": [[-1.24, 9.83, 6.59], [-0.25, 6.56, 6.59], [-4.54, 6.56, 7.82], [-2.91, 9.83, 7.82], [-0.04, 3.28, 7.64], [-1.46, 6.55, 7.64], [1.11, 2.09, 7.64], [-2.6, 7.74, 7.64], [1.11, 4.46, 7.64], [3.36, 5.37, 7.64], [-0.48, 6.56, 8.99], [-1.02, 9.84, 8.99], [1.88, 6.56, 9.84], [2.59, 3.28, 9.84], [-1.47, 9.84, 11.04], [-0.02, 6.56, 11.04], [2.97, 6.56, 11.05], [1.5, 3.28, 11.05], [4.04, 5.34, 11.06], [0.43, 4.49, 11.06], [-1.92, 7.77, 11.06], [0.43, 2.06, 11.06], [2.57, 3.28, 12.27], [1.9, 6.56, 12.27], [-1.08, 9.84, 13.12], [5.55, 6.56, 13.12], [1.49, 6.56, 14.33], [-2.98, 9.84, 14.33], [0.0, 3.28, 14.33], [4.47, 6.56, 14.33], [1.08, 2.07, 14.33], [-2.57, 7.77, 14.33], [1.08, 4.49, 14.33], [3.4, 5.34, 14.33], [-0.41, 6.56, 15.55], [-1.08, 9.84, 15.55], [1.9, 6.56, 16.4], [2.57, 3.28, 16.4], [-1.49, 9.84, 17.61], [0.0, 6.56, 17.61], [2.98, 6.56, 17.61], [1.49, 3.28, 17.61], [4.06, 5.34, 17.61], [0.41, 4.49, 17.61], [-1.9, 7.77, 17.61], [0.41, 2.07, 17.61], [2.57, 3.28, 18.82], [1.9, 6.56, 18.82], [-1.08, 9.84, 19.68], [5.55, 6.56, 19.68], [1.49, 6.56, 20.9], [2.97, 3.28, 20.89], [-0.01, 3.28, 20.9], [4.47, 6.56, 20.89], [1.06, 2.07, 20.9], [-2.56, 7.77, 20.9], [1.07, 4.49, 20.88], [3.4, 5.35, 20.89], [-0.4, 6.54, 22.11], [-1.1, 9.84, 22.1], [1.93, 6.57, 22.96], [2.54, 3.32, 22.95], [-1.52, 9.83, 24.14], [-5.95, 6.58, 24.15], [-2.99, 6.58, 24.19], [1.51, 3.26, 24.22], [4.07, 5.36, 24.23], [0.41, 4.47, 24.23], [-1.87, 7.75, 24.12], [0.37, 2.1, 24.14], [2.68, 3.14, 25.34], [-4.15, 6.71, 25.3], [-1.24, 3.28, 6.59], [5.71, 6.56, 6.59], [1.42, 6.56, 7.82], [-2.91, 3.28, 7.82], [-0.04, 9.83, 7.64], [4.51, 6.55, 7.64], [1.11, 8.65, 7.64], [3.36, 7.74, 7.64], [1.11, 11.02, 7.64], [-2.6, 5.37, 7.64], [5.49, 6.56, 8.99], [-1.02, 3.28, 8.99], [-4.08, 6.56, 9.84], [2.59, 9.84, 9.84], [-1.47, 3.28, 11.04], [5.94, 6.56, 11.04], [-2.99, 6.56, 11.05], [1.5, 9.83, 11.05], [-1.92, 5.34, 11.06], [0.43, 11.05, 11.06], [4.04, 7.77, 11.06], [0.43, 8.62, 11.06], [2.57, 9.84, 12.27], [-4.06, 6.56, 12.27], [-1.08, 3.28, 13.12], [-0.41, 6.56, 13.12], [-4.47, 6.56, 14.33], [2.98, 9.84, 14.33], [0.0, 9.84, 14.33], [-1.49, 6.56, 14.33], [1.08, 8.62, 14.33], [3.4, 7.77, 14.33], [1.08, 11.05, 14.33], [-2.57, 5.34, 14.33], [5.55, 6.56, 15.55], [-1.08, 3.28, 15.55], [-4.06, 6.56, 16.4], [2.57, 9.84, 16.4], [-1.49, 3.28, 17.61], [0.0, 13.11, 17.61], [-2.98, 6.56, 17.61], [1.49, 9.84, 17.61], [-1.9, 5.34, 17.61], [0.41, 11.05, 17.61], [4.06, 7.77, 17.61], [0.41, 8.62, 17.61], [2.57, 9.84, 18.82], [-4.06, 6.56, 18.82], [-1.08, 3.28, 19.68], [-0.41, 6.56, 19.68], [-4.47, 6.56, 20.89], [2.97, 9.84, 20.89], [-0.01, 9.84, 20.89], [-1.48, 6.56, 20.89], [1.06, 8.62, 20.9], [3.4, 7.78, 20.89], [1.07, 11.05, 20.89], [-2.56, 5.34, 20.88], [5.55, 6.56, 22.11], [-1.09, 3.29, 22.12], [-4.04, 6.52, 22.93], [2.55, 9.83, 22.95], [-1.52, 3.3, 24.18], [0.02, 6.56, 24.17], [2.97, 6.56, 24.22], [1.48, 9.86, 24.18], [-1.9, 5.36, 24.23], [0.38, 11.06, 24.16], [4.05, 7.77, 24.22], [0.4, 8.64, 24.17], [2.57, 9.91, 25.36], [1.83, 6.52, 25.36], [3.24, 4.54, 38.26], [0.96, 3.53, 38.11], [-3.29, 8.88, 38.1], [-1.18, 4.67, 37.87], [-0.73, 6.8, 37.47], [1.1, 5.62, 37.07], [3.55, 5.64, 36.12], [2.4, 3.49, 36.07], [0.08, 3.51, 35.66], [-1.05, 5.68, 35.55], [1.43, 5.59, 34.68], [-2.71, 9.03, 34.36], [3.61, 4.7, 33.75], [-0.18, 6.67, 33.76], [1.57, 3.48, 33.41], [-0.73, 4.48, 33.39], [-2.71, 8.87, 31.99], [0.94, 5.67, 32.02], [2.68, 4.48, 31.61], [-1.09, 6.92, 31.62], [-0.72, 4.67, 31.03], [1.09, 3.39, 30.69], [-2.4, 10.03, 29.78], [2.39, 5.68, 29.73], [0.08, 5.69, 29.27], [-1.02, 3.45, 29.27], [1.42, 3.38, 28.27], [3.21, 4.65, 27.94], [-2.32, 9.1, 27.22], [-0.18, 4.5, 27.31], [1.53, 5.76, 27.12], [-0.76, 6.72, 27.09], [-2.72, 6.73, 38.26], [-5.0, 5.72, 38.11], [-3.29, 4.51, 38.1], [4.79, 6.86, 37.87], [-0.73, 2.43, 37.47], [1.1, 1.24, 37.07], [-2.42, 7.83, 36.12], [-3.56, 5.67, 36.07], [0.08, 12.25, 35.66], [-1.05, 1.31, 35.55], [-4.54, 7.77, 34.68], [-2.71, 4.66, 34.36], [-2.36, 6.89, 33.75], [-0.18, 2.3, 33.76], [-4.4, 5.67, 33.41], [5.23, 6.66, 33.39], [-2.72, 4.49, 32.02], [0.95, 1.3, 32.02], [-3.26, 6.68, 31.63], [-1.09, 2.53, 31.64], [5.24, 6.84, 31.05], [-4.87, 5.58, 30.73], [-2.4, 5.68, 29.85], [-3.57, 7.88, 29.72], [0.1, 1.3, 29.28], [4.93, 5.61, 29.28], [-4.55, 5.56, 28.35], [-2.74, 6.83, 27.95], [-2.27, 4.68, 27.57], [5.76, 6.68, 27.37], [-4.41, 7.8, 27.04], [-0.76, 2.37, 27.1], [3.24, 8.91, 38.26], [0.96, 7.9, 38.11], [2.68, 6.69, 38.1], [-1.18, 9.04, 37.87], [-0.73, 11.17, 37.47], [1.1, 9.99, 37.07], [-2.42, 3.45, 36.12], [2.4, 7.86, 36.07], [0.08, 7.88, 35.66], [-1.05, 10.05, 35.55], [1.43, 9.96, 34.68], [3.25, 6.85, 34.36], [3.61, 9.08, 33.75], [-0.18, 11.04, 33.76], [1.57, 7.86, 33.41], [-0.73, 8.85, 33.39], [3.23, 6.64, 32.03], [0.95, 10.04, 32.03], [2.69, 8.85, 31.65], [-1.1, 11.24, 31.63], [-0.71, 9.04, 31.0], [1.08, 7.77, 30.72], [3.57, 7.83, 29.89], [2.43, 10.07, 29.76], [0.14, 10.04, 29.25], [-1.1, 7.89, 29.18], [1.39, 7.81, 28.37], [3.24, 8.97, 28.02], [3.67, 6.86, 27.59], [-0.18, 8.89, 27.29], [1.61, 10.04, 27.12], [-0.74, 11.11, 27.1]], "largest_force_eV_per_A": 0.056}, "run_times": ["structure search with the learned potential PET-MAD and D3 (240 atoms): 541 s on 16 vCPUs (Intel Xeon).", "r²SCAN+rVV10 potentials and edges of a bulk crystal in our DFT code (12 atoms): 7 s on 16 vCPUs (AMD EPYC).", "HSE06 band edges of a bulk crystal in our DFT code (12 atoms): 29 s on 16 vCPUs (Intel Xeon).", "r²SCAN+rVV10 relaxation of a slab in our DFT code, 3 runs (96 to 240 atoms): 126 to 919 s each on 16 vCPUs (AMD EPYC, Intel Xeon).", "r²SCAN+rVV10 single point of a slab in our DFT code (240 atoms): 352 s on 60 vCPUs (AMD EPYC).", "r²SCAN+rVV10 single point of a slab in our DFT code, 2 runs (96 to 144 atoms): 137 to 397 s each on 16 vCPUs (Intel Xeon)."]}